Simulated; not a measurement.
{"material": "Pm-3m RbAu(110) on R-3m KSmS₂(10-14)", "family": "junctions of semiconductors and insulators", "design": {"substrate": "KSmS2", "film": "RbAu", "fit": 1}, "method": "One abrupt interface between two stoichiometric slabs in vacuum, at 0 K, with the film strained to the substrate. Indices are on the axes of each space group's standard setting. Each crystal was relaxed beforehand in r²SCAN+rVV10 in VASP. The learned potential PET-MAD ranked its faces and endings, and with D3 chose the arrangement, and but for magnetic metals and some other magnets set the film's thinning and inner displacements and each slab's far face, which DFT holds as they are. r²SCAN+rVV10 in our DFT code (PAW, 480 eV, dipole correction) relaxed up to 6 Å on each side of the interface, and the same atoms of each slab alone, for up to three pairs of endings. The values are those of the pair with the highest work of separation less the cost of its two cuts, which is the potential's less what the bare slabs gain in DFT. Band edges are those of the unstrained bulk crystals in HSE06, plus any spin–orbit shift from r²SCAN in VASP, lined up by the atoms' potentials in each slab's middle, and followed to the interface along any field there.", "check_against_measurements": {"summary": "The valence offsets were compared with published measurements on 103 pairs, whatever face was measured, and the conduction offsets on 40, many of them derived from measured gaps. They were 0.91 and 0.93 eV off (root mean square). Half of the valence offsets were within 0.38 eV, but 19 missed by over 1 eV, and the worst by 3.9 eV. Sorted afterwards, those with a face that is said to be made neutral by a partly filled plane, or with a warning of a field, did no better than predicting no change, and those with a gap of over 6 eV were about 1.2 eV off. The work and the dipole are unchecked. About a fifth of the library was added after this comparison: most of its magnets, ordered alloys and semimetals, every crystal of over 24 atoms, and those with Pr, Nd or a noble gas.", "properties": {"valence offset": {"bar": "missed, with a mean error in a change of 0.92 eV, against a bar of 0.35 and 1.76 for predicting no change", "least_change_taken_as_resolved": "0.95 eV"}, "conduction offset": {"bar": "missed, with a mean error in a change of 0.70 eV, against a bar of 0.35 and 1.42 for predicting no change", "least_change_taken_as_resolved": "0.95 eV"}}}, "known_limit": "Where our DFT code holds a lanthanide's 4f shell in the core, it uses pslibrary's PAW files with an added f projector. That projector was set by agreement with VASP, so a repeat in VASP isn't wholly independent.", "warnings": ["The 4f electrons of Sm are held in the core, as for a trivalent atom, by pslibrary's PAW files with an added f projector that was set by agreement with VASP.", "Nothing tests how far the two crystals would react in time, or whether this interface could be grown. Other faces, endings or oxygen contents can give very different values."], "substrate": {"formula": "KSmS2", "space_group": "R-3m", "lattice_lengths_A": [4.114, 4.114, 21.859], "face": "(10-14)", "cells_in_the_ending": 1, "outer_planes_before_relaxing": "KSmS, S at 0.3 Å, KSmS at 3.1 Å", "on_the_relaxed_bare_face": "each element's outermost atom lies at a depth of 0.0 Å for S, 0.0 Å for K and 0.3 Å for Sm", "hse06_gap_eV": 3.09, "r2scan_rvv10_gap_without_spin_orbit_coupling_eV": 2.55, "spin_orbit_coupling_included": true, "bare_ionisation_energy_eV": 5.38, "bare_electron_affinity_eV": 2.28}, "film": {"formula": "RbAu", "space_group": "Pm-3m", "lattice_lengths_A": [4.047, 4.047, 4.047], "face": "(110)", "cells_in_the_ending": 1, "outer_planes_before_relaxing": "RbAu, RbAu at 2.9 Å", "on_the_relaxed_bare_face": "each element's outermost atom lies at a depth of 0.0 Å for Rb and 0.2 Å for Au", "note": "The lattice lengths are the unstrained crystal's, and the bare levels the strained film's.", "hse06_gap_eV": 0.18, "r2scan_rvv10_gap_without_spin_orbit_coupling_eV": 0.38, "spin_orbit_coupling_included": true, "bare_ionisation_energy_eV": 2.89, "bare_electron_affinity_eV": 2.71}, "fit": "3 cells of RbAu(110) on 2 of KSmS₂(10-14), with [001] along [1-210], in 71.6 Å² and 104 atoms; the film is strained by +1.7% and +1.3% in the plane and −0.7% along its normal", "values": {"valence_offset_eV": 1.64, "conduction_offset_eV": -1.27, "work_of_separation_J_per_m2": 0.48, "shortest_distance_across_A": 3.09, "interface_dipole_eV": -0.85, "alignment": "straddling (type I), with the lower conduction edge in RbAu and the higher valence edge in RbAu"}, "standard_errors": {}, "definitions": {"valence_offset_eV": "The film's valence edge less the substrate's.", "conduction_offset_eV": "The film's conduction edge less the substrate's.", "work_of_separation_J_per_m2": "The energy to part the interface into two relaxed slabs, with the film still strained.", "shortest_distance_across_A": "The shortest distance between an atom of the substrate and one of the film.", "interface_dipole_eV": "How far joining raises the film's levels against the substrate's, from where a common vacuum level puts them."}, "search": ["the learned potential PET-MAD, with D3's dispersion, relaxed 32 placings, and has a work of separation of 0.49 J/m² for this one", "KSmS₂ ends, before relaxing and in one cell of its face, in KSmS, S at 0.3 Å, KSmS at 3.1 Å", "RbAu ends, before relaxing and in one cell of its face, in RbAu, RbAu at 2.9 Å", "the potential has no spin, and was given Y in place of Sm"], "other_endings": [], "bonding": "shortest distance across 3.09 Å (Au–Sm, the film's atom first); contacts within 1.17 times their covalent radii and 0.7 Å of both atoms' shortest: Au–Sm 2.8 per nm² at 3.09–3.17 Å, Rb–S 4.2 per nm² at 3.18–3.35 Å, Au–K 1.4 per nm² at 3.29 Å, Rb–K 2.8 per nm² at 3.73–3.74 Å", "structure": {"cell_A": [[4.114, 0.0, 0.0], [0.0, 17.397, 0.0], [0.0, 0.0, 56.0]], "symbols": "S K Sm S S K Sm S S K Sm S S K Sm S S K Sm S S K Sm S S K Sm S S K Sm S S K Sm S S K Sm S S K Sm S S K Sm S S K Sm S S K Sm S Rb Au Rb Au Rb Au Rb Au Rb Au Rb Au Rb Au Rb Au Rb Au Rb Au Rb Au Rb Au Rb Au Rb Au Rb Au Rb Au Rb Au Rb Au Rb Au Rb Au Rb Au Rb Au Rb Au Rb Au", "substrate_atoms": 56, "positions_from_the_learned_potential_A": [[2.06, 8.33, 7.61], [0.0, 5.79, 7.64], [0.0, 1.36, 7.99], [2.06, 3.27, 7.96], [4.11, 1.49, 10.62], [2.06, 7.68, 10.69], [2.06, 3.39, 10.7], [4.11, 5.24, 10.88], [2.06, 3.34, 13.47], [0.0, 0.91, 13.63], [0.0, 5.26, 13.63], [2.06, 7.18, 13.8], [4.11, 5.29, 16.45], [2.06, 2.86, 16.62], [2.06, 7.21, 16.62], [0.0, 0.43, 16.78], [2.06, 7.24, 19.43], [0.0, 4.81, 19.6], [0.0, 0.46, 19.6], [2.06, 2.38, 19.77], [0.0, 0.46, 22.29], [2.06, 6.68, 22.58], [2.06, 2.33, 22.48], [0.0, 4.18, 22.68], [2.06, 2.24, 25.2], [0.0, 17.34, 25.26], [0.0, 4.12, 25.39], [2.06, 5.9, 25.63], [2.06, 17.03, 7.61], [0.0, 14.49, 7.64], [0.0, 10.06, 7.99], [2.06, 11.97, 7.96], [4.11, 10.18, 10.62], [2.06, 16.38, 10.69], [2.06, 12.09, 10.7], [4.11, 13.94, 10.88], [2.06, 12.04, 13.47], [0.0, 9.61, 13.63], [0.0, 13.96, 13.63], [2.06, 15.88, 13.8], [4.11, 13.99, 16.45], [2.06, 11.56, 16.62], [2.06, 15.91, 16.62], [0.0, 9.13, 16.78], [2.06, 15.93, 19.43], [0.0, 13.5, 19.6], [0.0, 9.16, 19.6], [2.06, 11.08, 19.77], [4.11, 9.2, 22.38], [2.06, 15.4, 22.47], [2.06, 11.07, 22.57], [4.11, 12.94, 22.7], [2.06, 11.23, 25.35], [4.1, 8.53, 25.58], [4.11, 13.16, 25.41], [2.06, 14.96, 25.55], [2.07, 2.46, 48.39], [0.01, 5.36, 48.21], [2.07, 5.35, 45.48], [0.02, 2.45, 45.56], [2.08, 2.45, 42.69], [0.02, 5.35, 42.69], [2.08, 5.35, 39.85], [0.02, 2.45, 39.85], [2.08, 2.45, 37.01], [0.02, 5.35, 37.01], [2.08, 5.35, 34.17], [0.02, 2.45, 34.17], [2.07, 2.46, 31.17], [0.01, 5.33, 31.5], [2.07, 5.56, 28.77], [4.11, 2.77, 28.13], [2.07, 14.05, 48.39], [0.01, 16.96, 48.21], [2.07, 16.95, 45.48], [0.02, 14.05, 45.56], [2.08, 14.05, 42.69], [0.02, 16.95, 42.69], [2.08, 16.95, 39.85], [0.02, 14.05, 39.85], [2.08, 14.05, 37.01], [0.02, 16.95, 37.01], [2.08, 16.95, 34.17], [0.02, 14.05, 34.17], [2.08, 13.98, 31.28], [0.01, 16.91, 31.19], [2.07, 16.81, 28.34], [0.0, 13.79, 28.35], [2.07, 8.25, 48.39], [0.01, 11.16, 48.21], [2.07, 11.15, 45.48], [0.02, 8.25, 45.56], [2.08, 8.25, 42.69], [0.02, 11.15, 42.69], [2.08, 11.15, 39.85], [0.02, 8.25, 39.85], [2.08, 8.25, 37.01], [0.02, 11.15, 37.01], [2.08, 11.15, 34.17], [0.02, 8.25, 34.17], [2.08, 8.25, 31.5], [0.02, 11.12, 31.41], [2.07, 11.05, 28.6], [0.01, 8.35, 28.87]], "relaxed_positions_A": [[2.06, 8.33, 7.61], [0.0, 5.79, 7.64], [0.0, 1.36, 7.99], [2.06, 3.27, 7.96], [4.11, 1.49, 10.62], [2.06, 7.68, 10.69], [2.06, 3.39, 10.7], [4.11, 5.24, 10.88], [2.06, 3.34, 13.47], [0.0, 0.91, 13.63], [0.0, 5.26, 13.63], [2.06, 7.18, 13.8], [4.11, 5.29, 16.45], [2.06, 2.86, 16.62], [2.06, 7.21, 16.62], [0.0, 0.43, 16.78], [2.06, 7.24, 19.43], [0.0, 4.81, 19.6], [0.0, 0.46, 19.6], [2.06, 2.38, 19.77], [0.0, 0.43, 22.36], [2.06, 6.71, 22.62], [2.06, 2.35, 22.55], [0.0, 4.26, 22.72], [2.06, 2.27, 25.32], [0.0, 17.39, 25.37], [0.0, 4.19, 25.47], [2.06, 6.03, 25.72], [2.06, 17.03, 7.61], [0.0, 14.49, 7.64], [0.0, 10.06, 7.99], [2.06, 11.97, 7.96], [4.11, 10.18, 10.62], [2.06, 16.38, 10.69], [2.06, 12.09, 10.7], [4.11, 13.94, 10.88], [2.06, 12.04, 13.47], [0.0, 9.61, 13.63], [0.0, 13.96, 13.63], [2.06, 15.88, 13.8], [4.11, 13.99, 16.45], [2.06, 11.56, 16.62], [2.06, 15.91, 16.62], [0.0, 9.13, 16.78], [2.06, 15.93, 19.43], [0.0, 13.5, 19.6], [0.0, 9.16, 19.6], [2.06, 11.08, 19.77], [4.11, 9.16, 22.45], [2.06, 15.42, 22.52], [2.06, 11.07, 22.63], [4.12, 13.0, 22.73], [2.06, 11.23, 25.46], [4.12, 8.58, 25.68], [4.12, 13.22, 25.5], [2.06, 15.06, 25.64], [2.06, 2.47, 48.5], [0.0, 5.37, 48.32], [2.06, 5.36, 45.6], [0.01, 2.47, 45.67], [2.07, 2.46, 42.81], [0.01, 5.36, 42.81], [2.07, 5.36, 39.96], [0.01, 2.46, 39.96], [2.07, 2.46, 37.12], [0.01, 5.36, 37.12], [2.07, 5.36, 34.28], [0.01, 2.46, 34.28], [2.07, 2.47, 31.3], [0.01, 5.35, 31.59], [2.07, 5.59, 28.87], [4.12, 2.74, 28.29], [2.06, 14.07, 48.5], [0.0, 16.97, 48.32], [2.06, 16.96, 45.6], [0.01, 14.06, 45.67], [2.07, 14.06, 42.81], [0.01, 16.96, 42.81], [2.07, 16.96, 39.96], [0.01, 14.06, 39.96], [2.07, 14.06, 37.12], [0.01, 16.96, 37.12], [2.07, 16.96, 34.28], [0.01, 14.06, 34.28], [2.07, 14.0, 31.41], [0.01, 16.91, 31.27], [2.06, 16.87, 28.45], [0.01, 13.87, 28.52], [2.06, 8.27, 48.5], [0.0, 11.17, 48.32], [2.06, 11.16, 45.6], [0.01, 8.27, 45.67], [2.07, 8.26, 42.81], [0.01, 11.16, 42.81], [2.07, 11.16, 39.96], [0.01, 8.26, 39.96], [2.07, 8.26, 37.12], [0.01, 11.16, 37.12], [2.07, 11.16, 34.28], [0.01, 8.26, 34.28], [2.07, 8.27, 31.61], [0.01, 11.13, 31.5], [2.07, 11.08, 28.73], [0.01, 8.37, 28.96]], "largest_force_eV_per_A": 0.075}, "run_times": ["structure search with the learned potential PET-MAD and D3 (104 atoms): 129 s on 16 vCPUs (AMD EPYC).", "r²SCAN+rVV10 potentials and edges of a bulk crystal in our DFT code, 2 runs (2 to 4 atoms): 3 to 5 s each on 16 vCPUs (AMD EPYC).", "HSE06 band edges of a bulk crystal in our DFT code (4 atoms): 26 s on 16 vCPUs (Intel Xeon).", "HSE06 band edges of a bulk crystal in our DFT code (2 atoms): 4 s on 16 vCPUs (AMD EPYC).", "r²SCAN+rVV10 relaxation of a slab in our DFT code, 3 runs (48 to 104 atoms): 37 to 457 s each on 16 vCPUs (AMD EPYC).", "r²SCAN+rVV10 single point of a slab in our DFT code, 3 runs (48 to 104 atoms): 36 to 191 s each on 16 vCPUs (AMD EPYC)."]}